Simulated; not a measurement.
{"material": "Pa-3 PdAs₂(111) on R-3m SnSb₂Te₄(0001)", "family": "metals on semiconductors and insulators", "design": {"substrate": "SnSb2Te4", "film": "PdAs2", "fit": 1}, "method": "One abrupt interface between two stoichiometric slabs in vacuum, at 0 K, with the film strained to the substrate. Indices are on the axes of each space group's standard setting. Each crystal was relaxed beforehand in r²SCAN+rVV10 in VASP. The learned potential PET-MAD ranked its faces and endings, and with D3 chose the arrangement, and but for magnetic metals and some other magnets set the film's thinning and inner displacements and each slab's far face, which DFT holds as they are. r²SCAN+rVV10 in our DFT code (PAW, 480 eV, dipole correction) relaxed up to 6 Å on each side of the interface, and the same atoms of each slab alone, for up to three pairs of endings. The values are those of the pair with the highest work of separation less the cost of its two cuts, which is the potential's less what the bare slabs gain in DFT. Band edges are those of the unstrained bulk crystals in HSE06, plus any spin–orbit shift from r²SCAN in VASP, lined up by the atoms' potentials in each slab's middle, and followed to the interface along any field there.", "check_against_measurements": {"summary": "The barriers were compared with published measurements on 249 pairs, whatever face was measured and with a pair's two barriers related by its measured gap, and were 0.45 eV off for electrons and 0.53 for holes (root mean square), with the largest misses on wide gaps. Their differences between two substrates under one metal beat predicting none, though for electrons only narrowly without the gaps of over 5 eV, but those between two metals on one substrate didn't: they were 0.44 eV off against 0.38, though 70% of those measured at 0.2 eV or more had the right sign. The works were compared with those of 62 pairs, mostly from liquid drops on ceramics or glass and then raised by 28% (the median by which the solid metals' calculated surface energies exceed their liquids' measured surface tensions), and were 0.76 J/m² too high on average, most of all on nitrides, SiC and diamond, and their differences were worse than predicting none (1.04 against 0.54 J/m²). The dipole is unchecked. Where two metals' barriers were calculated to differ by 0.65 eV or more, the measured difference was typically a third of that, so a ranking of metals is the calculation's, and may not hold in real contacts. The 25 electron barriers that were calculated at 0.6 eV or less, with 1.5 eV or more for holes, were 0.5 eV too low on average. About a fifth of the library was added after this comparison: most of its magnets, ordered alloys and semimetals, every crystal of over 24 atoms, and those with Pr, Nd or a noble gas. Eleven electron barriers with those metals, seven of them Cr's, were then 0.77 eV off, or 0.43 without Cr on BN, which was 2.2 eV too low. Three more were stopped unfinished.", "properties": {"electron barrier": {"bar": "missed, with an error in a change of substrate of 0.63 eV, against a bar of 0.40 and 1.31 for predicting no change", "least_change_taken_as_resolved": "0.65 eV"}, "hole barrier": {"bar": "missed, with an error in a change of substrate of 0.80 eV, against a bar of 0.40 and 1.71 for predicting no change", "least_change_taken_as_resolved": "0.8 eV"}}, "failed": {"a barrier's change between two metals on one substrate": "an error of 0.44 eV, against a bar of 0.40 and 0.38 for predicting no change", "work of separation": "an error in a change of 1.04 J/m², against a bar of 0.45 and 0.54 for predicting no change"}}, "known_limit": "Against measurements of liquid metals on crystals with a gap, this method's works of separation did worse than predicting no change. They are those of ideal, clean faces, and can be many times the measured ones, above all on diamond, SiC and nitrides. Our DFT code often warns that a k-mesh, which is shifted off Γ, lacks the crystal's symmetry. For 107 bulk crystals with that warning, the HSE06 gaps were within 0.1 eV of VASP's. Its effect on the slabs is untested.", "warnings": ["Spin–orbit coupling may close or invert SnSb₂Te₄'s gap, which these edges don't allow for, so they may be out by a few tenths of an eV.", "Nothing tests how far the two crystals would react in time, or whether this interface could be grown. Other faces, endings or oxygen contents can give very different values."], "caution": "Some of these results are doubtful; see the notes after them.", "substrate": {"formula": "SnSb2Te4", "space_group": "R-3m", "lattice_lengths_A": [4.333, 4.333, 42.31], "face": "(0001)", "cells_in_the_ending": 1, "outer_planes_before_relaxing": "Te, Sb at 1.7 Å", "on_the_relaxed_bare_face": "each element's outermost atom lies at a depth of 0.0 Å for Te, 1.7 Å for Sb and 5.5 Å for Sn", "hse06_gap_eV": 0.22, "r2scan_rvv10_gap_without_spin_orbit_coupling_eV": 0.43, "spin_orbit_coupling_included": true, "bare_ionisation_energy_eV": 4.8, "bare_electron_affinity_eV": 4.58}, "film": {"formula": "PdAs2", "space_group": "Pa-3", "lattice_lengths_A": [6.01, 6.01, 6.01], "face": "(111)", "cells_in_the_ending": 1, "outer_planes_before_relaxing": "As, Pd₄ at 0.5 Å, As at 1.0 Å, As₃ at 1.9 Å", "on_the_relaxed_bare_face": "each element's outermost atom lies at a depth of 0.0 Å for As and 0.6 Å for Pd", "note": "The lattice lengths are the unstrained crystal's, and the bare levels the strained film's.", "bare_work_function_eV": 4.61}, "fit": "1 cell of PdAs₂(111) on 4 of SnSb₂Te₄(0001), with [01-1] along [1-210], in 65.0 Å² and 104 atoms; the film is strained by +2.0% and +2.0% in the plane and −1.9% along its normal", "values": {"electron_barrier_eV": -0.14, "hole_barrier_eV": 0.36, "work_of_separation_J_per_m2": 0.81, "shortest_distance_across_A": 2.67, "interface_dipole_eV": 0.17}, "standard_errors": {"electron_barrier_eV": 0.14, "hole_barrier_eV": 0.14, "interface_dipole_eV": 0.14}, "definitions": {"electron_barrier_eV": "The substrate's conduction edge less the Fermi level.", "hole_barrier_eV": "The Fermi level less the substrate's valence edge.", "work_of_separation_J_per_m2": "The energy to part the interface into two relaxed slabs, with the film still strained.", "shortest_distance_across_A": "The shortest distance between an atom of the substrate and one of the film.", "interface_dipole_eV": "How far joining raises the film's levels against the substrate's, from where a common vacuum level puts them.", "standard_errors": "Rough allowances for tied endings, a field in a slab, charge in r²SCAN's bands or a semimetal's gap on the k-mesh. They aren't statistical, and leave out the method's own error."}, "search": ["the learned potential PET-MAD, with D3's dispersion, relaxed 48 placings of 3 pairs of endings, and has a work of separation of 0.95 J/m² for this one", "SnSb₂Te₄ ends, before relaxing and in one cell of its face, in Te, Sb at 1.7 Å", "PdAs₂ ends, before relaxing and in one cell of its face, in As, Pd₄ at 0.5 Å, As at 1.0 Å, As₃ at 1.9 Å"], "other_endings": ["in the same DFT with PdAs₂ ending in As₃, As at 0.8 Å, Pd₄ at 1.3 Å, As at 1.9 Å, which ranks 0.28 J/m² behind: electron barrier 0.17 eV, hole barrier 0.05 eV, dipole +0.18 eV and work of separation 0.54 J/m², with a bare work function of 4.93 eV for PdAs₂ and As–Te nearest across (its joined cell's furthest atom, of As, moved 0.99 Å; less sure, for charge in r²SCAN's own bands)", "in the same DFT with PdAs₂ ending in As₃, As₃ at 0.8 Å, As at 1.6 Å, Pd₄ at 2.1 Å, which ranks 0.43 J/m² behind: electron barrier 0.05 eV, hole barrier 0.17 eV, dipole +0.22 eV and work of separation 0.38 J/m², with a bare work function of 4.86 eV for PdAs₂ and As–Te nearest across (its joined cell's furthest atom, of As, moved 0.96 Å)"], "bonding": "shortest distance across 2.67 Å (Pd–Te, the film's atom first); contacts within 1.17 times their covalent radii and 0.7 Å of both atoms' shortest: Pd–Te 6.2 per nm² at 2.67–2.70 Å", "structure": {"cell_A": [[8.666, 0.0, 0.0], [-4.333, 7.505, 0.0], [0.0, 0.0, 53.76]], "symbols": "Te Sb Te Sn Te Sb Te Te Sb Te Sn Te Sb Te Te Sb Te Sn Te Sb Te Te Sb Te Sn Te Sb Te Te Sb Te Sn Te Sb Te Te Sb Te Sn Te Sb Te Te Sb Te Sn Te Sb Te Te Sb Te Sn Te Sb Te As As As As As As As Pd Pd Pd Pd As As As As As As As As Pd Pd Pd Pd As As As As As As As As Pd Pd Pd Pd As As As As As As As As Pd Pd Pd Pd As", "substrate_atoms": 56, "positions_from_the_learned_potential_A": [[2.17, 1.25, 6.83], [0.0, 0.01, 8.5], [-0.0, 2.5, 10.48], [2.17, 1.25, 12.35], [0.0, 0.0, 14.23], [-0.0, 2.5, 16.21], [2.17, 1.25, 17.87], [0.0, 0.0, 20.94], [0.0, 2.5, 22.6], [2.17, 1.25, 24.57], [0.0, 0.0, 26.45], [-0.02, 2.51, 28.36], [2.17, 1.24, 30.31], [2.16, 3.72, 31.97], [0.0, 5.01, 6.83], [-2.16, 3.76, 8.5], [-2.17, 6.26, 10.48], [0.0, 5.0, 12.35], [-2.17, 3.75, 14.23], [-2.17, 6.25, 16.21], [-0.0, 5.0, 17.87], [-2.17, 3.75, 20.94], [-2.17, 6.25, 22.6], [-0.0, 5.0, 24.57], [-2.17, 3.75, 26.45], [-2.17, 6.23, 28.36], [-0.02, 4.98, 30.29], [4.3, 0.01, 31.97], [6.5, 1.25, 6.83], [4.34, 0.01, 8.5], [4.33, 2.5, 10.48], [6.5, 1.25, 12.35], [4.33, 0.0, 14.23], [4.33, 2.5, 16.21], [6.5, 1.25, 17.87], [4.33, 0.0, 20.94], [4.33, 2.5, 22.6], [6.5, 1.25, 24.57], [4.33, 0.0, 26.45], [4.35, 2.51, 28.36], [6.5, 1.28, 30.29], [6.49, 3.76, 32.03], [4.33, 5.01, 6.83], [2.17, 3.76, 8.5], [2.16, 6.26, 10.48], [4.33, 5.0, 12.35], [2.17, 3.75, 14.23], [2.17, 6.25, 16.21], [4.33, 5.0, 17.87], [2.17, 3.75, 20.94], [2.17, 6.25, 22.6], [4.33, 5.0, 24.57], [2.17, 3.75, 26.45], [2.16, 6.26, 28.38], [4.36, 4.98, 30.29], [0.02, 0.02, 31.97], [0.27, 3.76, 46.92], [-3.47, 6.05, 46.92], [5.08, 1.66, 46.93], [-1.16, 5.63, 46.03], [4.29, 3.88, 46.04], [7.41, 1.97, 46.03], [2.07, 1.33, 45.57], [6.41, 3.83, 44.62], [4.33, 7.5, 44.91], [4.26, 0.2, 44.91], [1.96, 3.79, 44.91], [2.07, 6.33, 44.38], [5.18, 1.99, 43.47], [-0.06, 3.69, 43.46], [-3.24, 5.8, 43.46], [3.18, 3.16, 42.74], [-0.07, 1.37, 42.74], [-1.23, 6.95, 42.74], [2.07, 6.33, 41.9], [2.07, 1.33, 41.41], [-0.1, 5.08, 41.41], [4.24, 5.08, 41.4], [6.41, 1.33, 41.41], [6.4, 3.83, 40.91], [-3.44, 7.01, 40.11], [4.24, 1.21, 40.12], [1.08, 3.26, 40.11], [7.59, 0.65, 39.29], [-0.1, 6.44, 39.29], [3.06, 4.39, 39.29], [6.41, 3.83, 38.5], [2.07, 6.33, 38.01], [4.23, 2.59, 38.0], [-0.09, 2.57, 38.0], [-2.25, 6.34, 38.0], [2.08, 1.33, 37.43], [0.9, 4.5, 36.68], [4.25, 6.22, 36.68], [5.41, 0.77, 36.69], [-1.12, 5.63, 35.85], [4.28, 3.91, 35.85], [7.41, 1.93, 35.85], [2.08, 1.32, 35.01], [6.41, 3.82, 34.66], [8.54, 0.09, 34.62], [4.25, 0.03, 34.64], [2.11, 3.85, 34.62], [2.08, 6.33, 34.2]], "relaxed_positions_A": [[2.17, 1.25, 6.83], [0.0, 0.01, 8.5], [-0.0, 2.5, 10.48], [2.17, 1.25, 12.35], [0.0, 0.0, 14.23], [0.0, 2.5, 16.21], [2.17, 1.25, 17.87], [0.0, 0.0, 20.94], [0.0, 2.5, 22.6], [2.17, 1.25, 24.57], [0.0, 0.0, 26.45], [-0.01, 2.49, 28.33], [2.18, 1.24, 30.38], [2.18, 3.71, 31.99], [0.0, 5.01, 6.83], [-2.16, 3.76, 8.5], [-2.17, 6.26, 10.48], [0.0, 5.0, 12.35], [-2.17, 3.75, 14.23], [-2.17, 6.25, 16.21], [0.0, 5.0, 17.87], [-2.17, 3.75, 20.94], [-2.17, 6.25, 22.6], [0.0, 5.0, 24.57], [-2.17, 3.75, 26.45], [-2.15, 6.23, 28.35], [-0.03, 4.99, 30.29], [4.34, -0.02, 32.0], [6.5, 1.25, 6.83], [4.34, 0.01, 8.5], [4.33, 2.5, 10.48], [6.5, 1.25, 12.35], [4.33, 0.0, 14.23], [4.33, 2.5, 16.21], [6.5, 1.25, 17.87], [4.33, 0.0, 20.94], [4.33, 2.5, 22.6], [6.5, 1.25, 24.57], [4.33, 0.0, 26.45], [4.35, 2.53, 28.34], [6.5, 1.29, 30.28], [6.52, 3.74, 32.0], [4.33, 5.01, 6.83], [2.17, 3.76, 8.5], [2.16, 6.26, 10.48], [4.33, 5.0, 12.35], [2.17, 3.75, 14.23], [2.17, 6.25, 16.21], [4.33, 5.0, 17.87], [2.17, 3.75, 20.94], [2.17, 6.25, 22.6], [4.33, 5.0, 24.57], [2.17, 3.75, 26.45], [2.18, 6.25, 28.35], [4.33, 5.0, 30.28], [0.04, 0.03, 31.99], [0.28, 3.76, 46.92], [-3.46, 6.05, 46.91], [5.09, 1.66, 46.92], [-1.15, 5.63, 46.02], [4.3, 3.87, 46.03], [7.42, 1.97, 46.02], [2.08, 1.32, 45.56], [6.41, 3.83, 44.61], [4.34, 7.5, 44.9], [4.27, 0.19, 44.9], [1.96, 3.79, 44.9], [2.08, 6.33, 44.38], [5.19, 1.99, 43.46], [-0.05, 3.68, 43.46], [-3.24, 5.8, 43.46], [3.19, 3.16, 42.73], [-0.07, 1.36, 42.73], [-1.22, 6.95, 42.73], [2.08, 6.33, 41.9], [2.08, 1.33, 41.4], [-0.09, 5.08, 41.4], [4.24, 5.08, 41.4], [6.41, 1.32, 41.4], [6.41, 3.82, 40.91], [-3.43, 7.01, 40.11], [4.24, 1.21, 40.11], [1.09, 3.25, 40.11], [7.59, 0.65, 39.3], [-0.09, 6.44, 39.31], [3.07, 4.39, 39.3], [6.41, 3.83, 38.48], [2.08, 6.32, 38.02], [4.23, 2.59, 37.99], [-0.09, 2.56, 37.99], [-2.24, 6.33, 38.0], [2.09, 1.32, 37.45], [0.87, 4.52, 36.7], [4.24, 6.16, 36.69], [5.46, 0.77, 36.7], [-1.12, 5.64, 35.85], [4.28, 3.88, 35.81], [7.44, 1.93, 35.82], [2.1, 1.3, 35.03], [6.43, 3.82, 34.66], [8.56, 0.05, 34.69], [4.28, 0.03, 34.7], [2.08, 3.85, 34.68], [2.1, 6.31, 34.11]], "largest_force_eV_per_A": 0.01}, "notes_on_the_results": {"warnings": ["A negative barrier's size isn't reliable, since the edges were corrected after the charge had settled, and the k-mesh misses the band's extremum. It means that there is little or no barrier, and that the other is about the gap."]}, "run_times": ["structure search with the learned potential PET-MAD and D3 (104 atoms): 168 s on 16 vCPUs (AMD EPYC).", "r²SCAN+rVV10 potentials and edges of a bulk crystal in our DFT code (7 atoms): 6 s on 16 vCPUs (AMD EPYC).", "HSE06 band edges of a bulk crystal in our DFT code (7 atoms): 11 s on 16 vCPUs (AMD EPYC).", "r²SCAN+rVV10 relaxation of a slab in our DFT code, 7 runs (48 to 104 atoms): 40 to 299 s each on 16 vCPUs (AMD EPYC, Intel Xeon).", "r²SCAN+rVV10 single point of a slab in our DFT code, 7 runs (48 to 104 atoms): 35 to 422 s each on 16 vCPUs (AMD EPYC, Intel Xeon)."]}